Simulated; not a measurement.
{"formula": "Cu3TaTeSe3", "space_group": "R3m", "property": "phonon spectrum", "method": {"name": "harmonic phonons by finite displacements in r²SCAN", "program": "The DFT code for the forces and phonopy 4.13 for the interpolation, with our own scripts for the force constants and sums", "known_error": "In our tests of r²SCAN on insulators without moments, the highest optical frequency at Γ, without any longitudinal shift, was typically 1.3% from the measured one (91 crystals) and the entropy at 298 K 1.2% (62), with nine in ten within about 6 and 4%, but one soft polar mode was 30% too low."}, "notes": ["The force constants are from frozen waves at 4 distinct wavevectors, on a superlattice that is at least 11 Å across.", "The LO–TO splitting is from Born charges and ε∞ found by perturbation theory with r²SCAN.", "The optical frequencies at Γ are without the shift of the longitudinal modes.", "The sums over the modes are given whether or not the crystal survives to each temperature, and leave out anharmonicity and thermal expansion.", "An instability between the calculated wavevectors could be missed, as could a weak one to a uniform strain.", "The Debye temperature is that of a Debye spectrum with the same mean frequency, and can lie far from the usual one, which rests on the sound waves.", "The dispersion's lines are in the reciprocal axes of the conventional cell, and run from Γ up to the wave that doubles the primitive cell. A point with * is interpolated, which is least sure for the lowest branches, and can make a real mode imaginary. At ζ = 0 the longitudinal modes have their shift for that direction.", "Wavevectors q are in the reciprocal axes of the conventional cell.", "The values leave out spin–orbit coupling.", "The remaining notes are on the crystal's structure and ground state.", "r²SCAN puts Cu's and Ag's filled d levels too high, so such a compound's gap is typically 0.6 to 1.1 eV too narrow, and can close."], "values": {"has_imaginary_modes": false, "highest_frequency_cm-1": 282, "optical_frequencies_at_gamma_cm-1": [71, 71, 75, 112, 112, 116, 134, 136, 136, 154, 154, 166, 171, 171, 178, 178, 186, 216, 261, 278, 278], "highest_longitudinal_frequency_at_gamma_cm-1": 282, "frequencies_at_zone_boundary_cm-1": {"q = (1/2, 0, 1/2)": [37, 37, 63, 67, 69, 79, 113, 116, 119, 123, 131, 132, 150, 161, 168, 171, 172, 177, 180, 184, 217, 262, 276, 278], "q = (0, 1/2, 1)": [40, 57, 63, 68, 75, 77, 99, 120, 120, 126, 129, 132, 157, 162, 169, 170, 174, 176, 181, 184, 218, 263, 278, 278], "q = (0, 0, 3/2)": [41, 41, 44, 73, 80, 80, 97, 97, 128, 128, 136, 151, 158, 158, 173, 174, 174, 174, 183, 183, 221, 265, 281, 281]}, "dispersion_cm-1": {"(ζ, 0, 0)": {"ζ = 0": [0, 0, 0, 71, 71, 75, 112, 112, 116, 134, 136, 136, 154, 154, 166, 171, 171, 178, 178, 186, 216, 261, 278, 282], "ζ = 3/8*": [32, 34, 51, 67, 69, 75, 114, 114, 116, 129, 130, 136, 153, 158, 167, 172, 173, 176, 178, 186, 217, 262, 278, 280], "ζ = 3/4*": [49, 50, 56, 65, 72, 76, 105, 113, 121, 124, 131, 140, 155, 160, 170, 172, 173, 177, 180, 184, 218, 263, 278, 278], "ζ = 9/8*": [46, 50, 57, 67, 73, 74, 104, 110, 123, 124, 131, 142, 157, 157, 171, 172, 173, 177, 181, 183, 218, 263, 278, 278], "ζ = 3/2": [40, 57, 63, 68, 75, 77, 99, 120, 120, 126, 129, 132, 157, 162, 169, 170, 174, 176, 181, 184, 218, 263, 278, 278]}, "(ζ, ζ, 0)": {"ζ = 0": [0, 0, 0, 71, 71, 75, 112, 112, 116, 134, 136, 136, 154, 154, 166, 171, 171, 178, 178, 186, 216, 261, 278, 282], "ζ = 1/6*": [25, 28, 41, 68, 70, 75, 113, 114, 117, 130, 134, 135, 153, 157, 167, 172, 172, 177, 178, 186, 217, 261, 278, 280], "ζ = 1/4*": [37, 39, 56, 64, 70, 76, 112, 116, 117, 128, 132, 133, 154, 159, 168, 172, 173, 176, 178, 186, 217, 262, 277, 279], "ζ = 1/3*": [44, 47, 61, 66, 71, 76, 107, 117, 118, 128, 131, 132, 154, 161, 168, 171, 174, 176, 179, 185, 218, 262, 277, 279], "ζ = 1/2": [40, 57, 63, 68, 75, 77, 99, 120, 120, 126, 129, 132, 157, 162, 169, 170, 174, 176, 181, 184, 218, 263, 278, 278]}, "(0, 0, ζ)": {"ζ = 0": [0, 0, 0, 71, 71, 75, 112, 112, 116, 134, 136, 136, 154, 154, 166, 171, 171, 178, 178, 187, 216, 263, 278, 278], "ζ = 3/8*": [23, 23, 37, 72, 72, 72, 113, 113, 119, 131, 131, 136, 154, 154, 167, 172, 172, 179, 179, 185, 215, 263, 277, 277], "ζ = 3/4*": [42, 42, 62, 64, 71, 71, 114, 114, 122, 122, 125, 139, 156, 156, 170, 172, 172, 180, 181, 181, 216, 262, 277, 277], "ζ = 9/8*": [47, 47, 52, 71, 74, 74, 103, 103, 125, 125, 133, 146, 157, 157, 172, 173, 173, 176, 182, 182, 219, 264, 279, 279], "ζ = 3/2": [41, 41, 44, 73, 80, 80, 97, 97, 128, 128, 136, 151, 158, 158, 173, 174, 174, 174, 183, 183, 221, 265, 281, 281]}}, "density_of_states": {"bin_width_cm-1": 20, "percent_of_modes": [0, 2, 9, 13, 0, 10, 14, 7, 21, 7, 4, 0, 0, 12, 0]}, "mean_frequency_cm-1": 146, "mean_frequency_by_element_cm-1": {"Cu": 131, "Ta": 156, "Te": 123, "Se": 164}, "debye_temperature_of_the_mean_frequency_K": 279, "widest_gap_cm-1": 40, "branch_groups": [{"branches": 6, "range_cm-1": [0, 80], "kinetic_energy_percent": {"Cu": 37, "Se": 30, "Te": 18, "Ta": 15}}, {"branches": 14, "range_cm-1": [97, 187], "kinetic_energy_percent": {"Cu": 46, "Se": 37}}, {"branches": 1, "range_cm-1": [215, 221], "kinetic_energy_percent": {"Te": 48, "Se": 21, "Ta": 19, "Cu": 12}}, {"branches": 1, "range_cm-1": [261, 265], "kinetic_energy_percent": {"Se": 68, "Ta": 23}}, {"branches": 2, "range_cm-1": [276, 282], "kinetic_energy_percent": {"Se": 60, "Ta": 35}}], "zero_point_energy_meV_per_atom": 27.1, "vibrational_free_energy_meV_per_atom": {"50 K": 26, "100 K": 21, "200 K": -2, "298 K": -35, "600 K": -183, "1000 K": -438}, "vibrational_entropy_J_per_K_mol_atoms": {"50 K": 5.2, "100 K": 14.4, "200 K": 28.4, "298 K": 37.6, "600 K": 54.6, "1000 K": 67.3}, "isochoric_heat_capacity_J_per_K_mol_atoms": {"50 K": 9.0, "100 K": 17.3, "200 K": 22.5, "298 K": 23.8, "600 K": 24.6, "1000 K": 24.8}, "isochoric_specific_heat_at_298_K_J_per_g_K": 0.258, "mean_on_site_force_constant_N_per_m": {"Cu": 73, "Ta": 345, "Te": 142, "Se": 149}, "rms_displacement_along_one_axis_at_298_K_Å": {"Cu": 0.12, "Ta": 0.082, "Te": 0.101, "Se": 0.102}, "rms_displacement_along_one_axis_at_0_K_Å": {"Cu": 0.05, "Ta": 0.03, "Te": 0.038, "Se": 0.042}, "rms_displacement_by_axis_at_298_K_Å": {"Cu": {"c": 0.117, "perpendicular to c": 0.121}, "Ta": {"c": 0.081, "perpendicular to c": 0.083}, "Te": {"c": 0.089, "perpendicular to c": 0.107}, "Se": {"c": 0.104, "perpendicular to c": 0.101}}}, "structure": {"cell": {"a": 8.197, "c": 9.766}, "sites": [["Cu", "9b", 0.1654, 0.8346, 0], ["Ta", "3a", 0, 0, 0.1674], ["Te", "3a", 0, 0, 0.4388], ["Se", "9b", 0.1716, 0.8284, 0.7498]], "relaxed_in": "r²SCAN", "starting_structure": "a guess, made by putting other elements into another crystal's structure, and relaxing or resizing it with learned potentials"}, "ground_state": {"method": "r²SCAN", "program": "dft", "energy_above_hull_meV_per_atom": 0, "magnetic_order": "none"}, "notes_on_the_results": {"notes": ["The zone's boundary is listed only where a wave doubles the cell. The softest mode there has 35% of its kinetic energy on Se, 27% on Cu, 26% on Ta and 12% on Te. Cu moves furthest."]}, "run_times": {"this_property": ["r²SCAN single point, 13 runs (8 atoms, 128 k-points): 22 to 55 s each on 4 vCPUs (AMD EPYC), summing to 9.1 min.", "r²SCAN single point, 34 runs (16 atoms): from 19 s to 34 s (both of those: 64 k-points) on 16 vCPUs, summing to 13 min.", "r²SCAN DFPT permittivity and Born charges with their ground state (8 atoms, 108 k-points, further k-points of its own for the field's response): 22 s on 16 vCPUs (AMD EPYC).", "phonopy, phonon spectrum and thermal properties from given force constants (8 atoms): 2 s on 4 vCPUs (AMD EPYC).", "phonopy, phonon density of states from given force constants (8 atoms): 2 s on 4 vCPUs (AMD EPYC).", "phonopy, phonon dispersion from given force constants (8 atoms): 2 s on 4 vCPUs (AMD EPYC).", "Together these used 4.1 vCPU-hours."]}}